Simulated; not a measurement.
{"material": "F-43m BN(110) on F-43m InAs(110)", "family": "junctions of semiconductors and insulators", "design": {"substrate": "InAs", "film": "BN F-43m", "fit": 1}, "method": "One abrupt interface between two stoichiometric slabs in vacuum, at 0 K, with the film strained to the substrate. Each crystal was relaxed beforehand in r²SCAN+rVV10 in VASP. The learned potential PET-MAD ranked its faces and endings, and with D3 chose the arrangement, and but for a ferromagnet set the film's thinning and inner displacements and each slab's far face, which DFT holds as they are. r²SCAN+rVV10 in our DFT code (PAW, 480 eV, dipole correction) relaxed up to 6 Å on each side of the interface, and the same atoms of each slab alone, for up to three pairs of endings. The values are those of the pair with the highest work of separation less what its two cuts cost in the potential. Band edges are those of the unstrained bulk crystals in HSE06, plus any spin–orbit shift from r²SCAN in VASP, lined up by the atoms' potentials in each slab's middle, and followed to the interface along any field there.", "check_against_measurements": {"summary": "The valence offsets were compared with published measurements on 103 pairs, whatever face was measured, and the conduction offsets on 40, many of them derived from measured gaps. They were 0.91 and 0.93 eV off (root mean square). Half of the valence offsets were within 0.38 eV, but 19 missed by over 1 eV, and the worst by 3.9 eV. Sorted afterwards, those with a face that is said to be made neutral by a partly filled plane, or with a warning of a field, did no better than predicting no change, and those with a gap of over 6 eV were about 1.2 eV off. The work and the dipole are unchecked. About a fifth of the library was added after this comparison: most of its magnets, ordered alloys and semimetals, every crystal of over 24 atoms, and those with Pr, Nd or a noble gas.", "properties": {"valence offset": {"bar": "missed, with a mean error in a change of 0.92 eV, against a bar of 0.35 and 1.76 for predicting no change", "least_change_taken_as_resolved": "0.95 eV"}, "conduction offset": {"bar": "missed, with a mean error in a change of 0.70 eV, against a bar of 0.35 and 1.42 for predicting no change", "least_change_taken_as_resolved": "0.95 eV"}}}, "known_limit": "Our DFT code often warns that a k-mesh, which is shifted off Γ, lacks the crystal's symmetry. For 107 bulk crystals with that warning, the HSE06 gaps were within 0.1 eV of VASP's. Its effect on the slabs is untested.", "warnings": ["Nothing tests whether the two crystals would react, or whether this interface could be grown. Other faces, endings or oxygen contents can give very different values."], "caution": "Some of these results are doubtful; see the notes after them.", "substrate": {"formula": "InAs", "space_group": "F-43m", "lattice_lengths_A": [6.088, 6.088, 6.088], "face": "(110)", "cells_in_the_ending": 1, "outer_planes_before_relaxing": "InAs, InAs at 2.2 Å", "hse06_gap_eV": 0.29, "spin_orbit_coupling_included": true, "bare_ionisation_energy_eV": 5.13, "bare_electron_affinity_eV": 4.84}, "film": {"formula": "BN", "space_group": "F-43m", "lattice_lengths_A": [3.611, 3.611, 3.611], "face": "(110)", "cells_in_the_ending": 1, "outer_planes_before_relaxing": "BN, BN at 1.3 Å, BN at 2.6 Å", "hse06_gap_eV": 5.79, "spin_orbit_coupling_included": false, "bare_ionisation_energy_eV": 7.9, "bare_electron_affinity_eV": 2.11}, "fit": "3 cells of BN(110) on 1 of InAs(110), with [1-1-2] along [1-10], in 26.2 Å² and 88 atoms; the film is strained by −2.6% and −2.6% in the plane and +0.6% along its normal", "values": {"valence_offset_eV": -1.91, "conduction_offset_eV": 3.59, "work_of_separation_J_per_m2": 0.39, "shortest_distance_across_A": 2.29, "interface_dipole_eV": 0.86, "alignment": "straddling (type I), with the lower conduction edge in InAs and the higher valence edge in InAs"}, "standard_errors": {}, "definitions": {"valence_offset_eV": "The film's valence edge less the substrate's.", "conduction_offset_eV": "The film's conduction edge less the substrate's.", "work_of_separation_J_per_m2": "The energy to part the interface into two relaxed slabs, with the film still strained.", "shortest_distance_across_A": "The shortest distance between an atom of the substrate and one of the film.", "interface_dipole_eV": "How far joining raises the film's levels against the substrate's, from where a common vacuum level puts them."}, "search": ["the learned potential PET-MAD, with D3's dispersion, relaxed 32 placings, and has a work of separation of 0.39 J/m² for this one", "InAs ends, before relaxing and in one cell of its face, in InAs, InAs at 2.2 Å", "BN ends, before relaxing and in one cell of its face, in BN, BN at 1.3 Å, BN at 2.6 Å"], "other_endings": [], "bonding": "shortest distance across 2.29 Å (B–As, the film's atom first); contacts within 1.17 times their covalent radii and 0.7 Å of both atoms' shortest: B–As 3.8 per nm² at 2.29 Å", "structure": {"cell_A": [[4.305, 0.0, 0.0], [0.0, 6.088, 0.0], [0.0, 0.0, 50.4]], "symbols": "In As In As In As In As In As In As In As In As In As In As In As B N B N B N B N B N B N B N B N B N B N B N B N B N B N B N B N B N B N B N B N B N B N B N B N B N B N B N B N B N B N B N B N B N", "substrate_atoms": 22, "positions_from_the_learned_potential_A": [[0.0, 0.43, 7.58], [2.16, 1.72, 6.85], [2.16, 3.03, 9.16], [0.01, 4.55, 9.28], [0.0, 0.02, 11.43], [2.16, 1.55, 11.37], [2.15, 3.04, 13.55], [0.0, 4.57, 13.55], [4.3, 6.09, 15.7], [2.15, 1.52, 15.7], [2.15, 3.04, 17.85], [4.3, 4.57, 17.85], [0.0, 0.0, 20.01], [2.15, 1.52, 20.01], [2.15, 3.04, 22.16], [0.0, 4.57, 22.16], [0.0, 0.03, 24.27], [2.16, 1.54, 24.33], [2.14, 3.07, 26.5], [4.29, 4.54, 26.39], [0.07, 0.22, 28.29], [2.17, 1.64, 28.67], [1.08, 1.46, 43.32], [1.26, 0.06, 43.55], [0.51, 5.63, 42.28], [3.39, 0.05, 42.26], [2.67, 5.63, 40.94], [1.23, 0.05, 40.96], [0.52, 5.63, 39.68], [3.38, 0.05, 39.68], [1.23, 1.57, 38.39], [1.23, 0.05, 38.4], [0.52, 5.63, 37.11], [3.38, 0.05, 37.11], [2.67, 5.63, 35.83], [1.23, 0.05, 35.83], [0.52, 5.63, 34.54], [3.38, 0.05, 34.54], [2.66, 5.63, 33.28], [1.22, 0.05, 33.26], [0.5, 5.63, 31.97], [3.38, 0.06, 31.96], [2.5, 5.52, 30.92], [1.21, 0.03, 30.71], [2.52, 5.52, 43.32], [2.69, 4.12, 43.55], [1.95, 3.6, 42.28], [0.52, 4.11, 42.26], [4.1, 3.6, 40.94], [2.66, 4.1, 40.96], [1.95, 3.6, 39.68], [0.51, 4.11, 39.68], [2.67, 5.63, 38.39], [2.67, 4.11, 38.4], [1.95, 3.6, 37.11], [0.51, 4.11, 37.11], [4.1, 3.6, 35.83], [2.67, 4.11, 35.83], [1.95, 3.6, 34.54], [0.51, 4.11, 34.54], [4.1, 3.6, 33.29], [2.66, 4.11, 33.26], [1.95, 3.59, 31.96], [0.52, 4.12, 31.98], [3.96, 3.5, 30.92], [2.7, 4.13, 30.67], [3.95, 3.49, 43.32], [4.13, 2.09, 43.55], [3.38, 1.57, 42.28], [1.96, 2.08, 42.26], [1.23, 1.57, 40.94], [4.1, 2.08, 40.96], [3.39, 1.57, 39.68], [1.95, 2.08, 39.68], [4.1, 3.6, 38.39], [4.1, 2.08, 38.4], [3.39, 1.57, 37.11], [1.95, 2.08, 37.11], [1.23, 1.57, 35.83], [4.1, 2.08, 35.83], [3.39, 1.57, 34.54], [1.95, 2.08, 34.54], [1.24, 1.57, 33.26], [4.11, 2.08, 33.26], [3.4, 1.58, 31.94], [1.97, 2.08, 31.95], [1.2, 1.53, 30.71], [4.16, 2.11, 30.71]], "relaxed_positions_A": [[0.0, 0.43, 7.58], [2.16, 1.72, 6.85], [2.16, 3.03, 9.16], [0.01, 4.55, 9.28], [0.0, 0.02, 11.43], [2.16, 1.55, 11.37], [2.15, 3.04, 13.55], [0.0, 4.57, 13.55], [4.3, 6.09, 15.7], [2.15, 1.52, 15.7], [2.15, 3.04, 17.85], [4.3, 4.57, 17.85], [0.0, 0.0, 20.01], [2.15, 1.52, 20.01], [2.15, 3.04, 22.16], [0.0, 4.57, 22.16], [-0.0, 0.02, 24.29], [2.15, 1.54, 24.32], [2.1, 3.08, 26.46], [4.25, 4.56, 26.42], [0.03, 0.25, 28.31], [2.14, 1.67, 28.64], [1.1, 1.45, 43.34], [1.27, 0.05, 43.57], [0.53, 5.62, 42.3], [3.41, 0.04, 42.28], [2.68, 5.62, 40.96], [1.24, 0.03, 40.98], [0.53, 5.62, 39.7], [3.4, 0.04, 39.7], [1.25, 1.56, 38.41], [1.24, 0.04, 38.41], [0.53, 5.62, 37.13], [3.4, 0.04, 37.13], [2.68, 5.62, 35.84], [1.24, 0.04, 35.84], [0.53, 5.62, 34.56], [3.4, 0.04, 34.56], [2.67, 5.62, 33.29], [1.24, 0.04, 33.28], [0.51, 5.61, 31.97], [3.39, 0.04, 31.97], [2.52, 5.5, 30.92], [1.23, 0.02, 30.7], [2.53, 5.51, 43.34], [2.71, 4.11, 43.57], [1.96, 3.59, 42.3], [0.54, 4.1, 42.28], [4.12, 3.59, 40.96], [2.68, 4.09, 40.98], [1.97, 3.59, 39.7], [0.53, 4.09, 39.7], [2.68, 5.62, 38.41], [2.68, 4.09, 38.41], [1.97, 3.59, 37.13], [0.53, 4.09, 37.13], [4.12, 3.59, 35.84], [2.68, 4.09, 35.84], [1.97, 3.59, 34.56], [0.53, 4.09, 34.56], [4.11, 3.58, 33.3], [2.68, 4.09, 33.28], [1.96, 3.57, 31.95], [0.53, 4.1, 31.99], [3.98, 3.48, 30.92], [2.71, 4.12, 30.68], [3.97, 3.48, 43.34], [4.14, 2.08, 43.57], [3.4, 1.56, 42.3], [1.97, 2.07, 42.28], [1.25, 1.56, 40.96], [4.11, 2.06, 40.98], [3.4, 1.56, 39.7], [1.96, 2.06, 39.7], [4.12, 3.59, 38.41], [4.11, 2.06, 38.41], [3.4, 1.56, 37.13], [1.96, 2.06, 37.13], [1.25, 1.56, 35.84], [4.11, 2.06, 35.84], [3.4, 1.56, 34.56], [1.96, 2.06, 34.56], [1.25, 1.56, 33.27], [4.12, 2.06, 33.28], [3.41, 1.57, 31.94], [1.98, 2.07, 31.96], [1.21, 1.52, 30.73], [4.16, 2.1, 30.7]], "largest_force_eV_per_A": 0.043}, "notes_on_the_results": {"warnings": ["r²SCAN all but closes InAs's gap, so its edges are less sure."]}, "run_times": ["structure search with the learned potential PET-MAD and D3 (88 atoms): 193 s on 16 vCPUs (AMD EPYC).", "r²SCAN+rVV10 potentials and edges of a bulk crystal in our DFT code, 2 runs (2 atoms): 4 to 5 s each on 16 vCPUs (AMD EPYC).", "HSE06 band edges of a bulk crystal in our DFT code, 2 runs (2 atoms): 6 s each on 16 vCPUs (AMD EPYC).", "r²SCAN+rVV10 relaxation of a slab in our DFT code, 3 runs (22 to 88 atoms): 31 to 149 s each on 16 vCPUs (AMD EPYC, Intel Xeon).", "r²SCAN+rVV10 single point of a slab in our DFT code, 3 runs (22 to 88 atoms): 15 to 49 s each on 16 vCPUs (AMD EPYC, Intel Xeon)."]}